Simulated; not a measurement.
{"title": "Diffusion of Zn through Mo₃Si, as an interstitial", "series": ["Guests in Mo₃Si, between the sites", "Zn in silicides, between the sites"], "method": "Plane-wave PAW DFT in our DFT code, in a neutral periodic cell of the ideal crystal, of fixed size, at 0 K, with no zero-point energy or spin–orbit coupling. The learned potential PET-MAD-S 1.6 proposed starting structures, and gives none of the values. r²SCAN relaxed them with quicker settings: a 2×2×2 k-mesh, a smearing of 0.2 eV, coarser grids, larger cores for a host's late metals, and plane waves that fade out around 390 eV. r²SCAN's energies are single points at those structures, on a 5×5×5 mesh (interpolated from a coarser one) with that cutoff at 450 eV and a search for lower electronic and magnetic states, and are extrapolated from a smearing of 0.1 eV to none. PBEsol, RPBE and optB86b-vdW gave single points on the coarse mesh, with spin only where r²SCAN has moments and with those structures stretched to each one's own lattice, and take r²SCAN's correction for the mesh.", "search": "The potential found 13 forms and tried 94 paths between them. r²SCAN then made 52 relaxations, screened the saddles that could matter by single points, and made 31 climbing-image elastic bands, from bent starts. No saddle's vibrations were calculated. The search lets the guest push out a host atom that stays near, but adds no other defect to the ideal crystal. This is diffusion through the perfect lattice, while in a real film grain boundaries are often much faster.", "definitions": "The migration barrier is the highest saddle of the lowest path found on which the guest can travel without end, over the defect's lowest form. The highest saddle over the guest's own element is the solution energy plus the barrier. The guest comes from hexagonal close-packed Zn. A relaxation volume is by how much the defect would swell a free crystal, and directions are on the conventional cell's three axes.", "known_errors": "Interstitials' barriers in compounds haven't been checked against measurements. In tests, a final mesh 1.6 times as dense moved 9 barriers by 0.01 eV on average (0.4% of their size, and 0.03 eV at most), and 21 vacancies' formation energies by 0.03 eV on average (1.4% of their size, and 0.13 eV at most). Cells of twice the size moved 14 barriers by 0.09 eV on average (3.0% of their size, and 0.39 eV at most), and 12 vacancies' formation energies by 0.07 eV on average (2.3% of their size, and 0.29 eV at most). VASP in our DFT code's place moved 7 barriers by 0.01 eV on average (0.3% of their size, and 0.02 eV at most), and 4 vacancies' formation energies by 0.01 eV on average (0.3% of their size, and 0.02 eV at most). The search can miss a lower path or form. Of 53 routes that a test searched again, twice as hard and with other potentials, 4 ended with a saddle or a resting form over 0.1 eV lower, and 2 with one that much higher, by up to 23% of the barrier. ", "host": {"name": "Mo₃Si", "structure": "Cr₃Si type (A15)", "space_group": "Pm-3n (223)", "r²SCAN lattice constants, Å": [4.884, 4.884, 4.884], "r²SCAN bulk modulus, GPa": 264, "supercell": "128 sites, at least 13.81 Å from their images", "formation energy, eV per atom": {"r²SCAN": -0.33, "PBEsol": -0.37, "RPBE": -0.31, "optB86b-vdW": -0.31}, "r²SCAN mean Bader charges, e": {"Mo": 0.21, "Si": -0.62}, "r²SCAN chemical potentials, in eV from the pure elements'": {"Mo-rich": {"Mo": 0.0, "Si": -1.32}, "Si-rich": {"Mo": -0.44, "Si": 0.0}}}, "values": {"migration barrier, eV": {"r²SCAN": 1.07, "PBEsol": 1.1, "RPBE": 1.08, "optB86b-vdW": 1.06}, "solution energy, eV": {"r²SCAN": 6.07, "PBEsol": 5.99, "RPBE": 5.76, "optB86b-vdW": 5.8}, "highest saddle over the guest's own element, eV": {"r²SCAN": 7.14, "PBEsol": 7.09, "RPBE": 6.84, "optB86b-vdW": 6.86}, "directions": "That barrier is for travel in all three dimensions.", "agreement": "r²SCAN, PBEsol, RPBE and optB86b-vdW put the migration barrier from 1.06 to 1.10 eV, a spread of 4% of r²SCAN's value."}, "rates": {"about": "Each is log₁₀ of a rate in s⁻¹, as ν exp(−E/kT) with that functional's energy. ν is 1.7 THz, the frequency in a sine-shaped well of the limiting hop's r²SCAN height, length and mass. That leaves out the entropy and the number of equivalent hops, which can add two or more decades, and an error of 0.1 eV is 0.75 decades at 400 °C.", "one interstitial's passages over the highest saddle": {"100 °C": {"r²SCAN": -2.2, "PBEsol": -2.6, "RPBE": -2.4, "optB86b-vdW": -2.1}, "400 °C": {"r²SCAN": 4.2, "PBEsol": 4.0, "RPBE": 4.1, "optB86b-vdW": 4.3}, "800 °C": {"r²SCAN": 7.2, "PBEsol": 7.1, "RPBE": 7.2, "optB86b-vdW": 7.2}}}, "the lowest form, in r²SCAN": {"form": "The guest lies off the sites, 1.06 Å from the nearest. Empty or shared site: Mo (1.1 Å from the guest). An atom of Mo (2.8 Å from the guest) stands on a site of Si. An atom of Si lies off the sites, 2.08 Å from the guest.", "guest's nearest atoms' distances, Å": {"Si": [2.08, 2.18], "Mo": [2.43, 2.44, 2.57, 2.62]}, "guest's Bader charge, e": -0.77, "guest's Bader volume, Å³": 12.3, "guest's moment, μB": 0.0, "relaxation volume, Å³": 19.4, "atoms around the guest (x y z from it, Å)": "Si -0.02 -2.08 0.12; Si 1.40 1.67 -0.02; Mo -1.35 1.56 -1.29; Mo -1.37 1.60 1.23; Mo 2.32 -1.10 -0.01; Mo -2.38 -1.09 -0.08; Mo 1.19 0.18 -2.45; Mo 1.24 0.19 2.43; Mo -1.21 -1.05 2.32; Si -1.24 -1.05 -2.46"}, "the highest saddle, in r²SCAN": {"on a hop in which": "the guest moves 1.71 Å", "guest's nearest atoms' distances, Å": {"Mo": [2.27, 2.27, 2.28], "Si": [2.34, 2.34]}, "guest's Bader charge, e": -0.43, "guest's Bader volume, Å³": 11.8, "guest's moment, μB": 0.0, "relaxation volume, Å³": 20.2, "atoms around the guest (x y z from it, Å)": "Mo -1.61 1.61 0.00; Mo 1.61 0.00 1.61; Mo 0.00 -1.61 -1.61; Si -1.35 -1.35 1.35; Si 1.35 1.35 -1.35; Mo -1.21 1.22 2.41; Mo -1.22 1.21 -2.41; Mo 1.22 2.41 1.22; Mo -2.41 -1.22 -1.22; Mo 1.23 -2.42 1.22; Mo 2.42 -1.23 -1.22"}, "path": {"about": "Energies here are r²SCAN's with the quicker settings, over form A, which is the lowest with the final ones. These hops can be repeated without end, and each round advances the guest by 2.44 Å along [1 0 0] on average.", "forms": {"A": {"energy, eV": 0.0, "form": "The guest lies off the sites, 1.06 Å from the nearest. Empty or shared site: Mo (1.1 Å from the guest). An atom of Mo (2.8 Å from the guest) stands on a site of Si. An atom of Si lies off the sites, 2.08 Å from the guest."}, "B": {"energy, eV": 0.93, "form": "The guest lies off the sites, 1.25 Å from the nearest. Empty or shared site: Si (1.2 Å from the guest). An atom of Si lies off the sites, 2.05 Å from the guest."}}, "hops": [{"from": "B", "to": "B", "in which": "the guest moves 1.71 Å", "top, eV": 1.04}, {"from": "B", "to": "B", "in which": "the guest moves 1.43 Å", "top, eV": 1.01}]}, "run_times": ["r²SCAN relaxation of the perfect supercell, in our DFT code (128 atoms): 153 s on 16 vCPUs (Intel Xeon).", "r²SCAN single points at the full cutoff, on the fine mesh with a search for lower electronic states, and on the coarse mesh, in our DFT code, 7 runs (128 to 129 atoms): 40 to 59 s each on one H100.", "single points in PBEsol, RPBE, optB86b-vdW, in our DFT code, 2 runs (128 to 129 atoms): 12 to 37 s each on one H100.", "relaxations of a reference crystal or molecule in each functional, in our DFT code, 8 runs (1 to 8 atoms): 5 to 21 s each on 8 vCPUs (AMD EPYC).", "a search for forms and paths with the learned potential PET-MAD-S 1.6, which only proposes structures, 2 runs (129 atoms): 4,804 to 5,419 s each on 8 vCPUs (AMD EPYC).", "a stretch of the search for the lowest path, which is many r²SCAN relaxations and elastic bands, in our DFT code (129 atoms): 1,219 s on one H100."]}